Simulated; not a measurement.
{"formula": "Ti6NiGe2", "space_group": "P-62m", "property": "magnetic ground state among collinear orders", "method": {"name": "r²SCAN", "program": "dft", "known_error": "On metals with no moment on V to Ni or in an f shell in our tests, it told rightly whether a magnet has a net moment or is an antiferromagnet in 4 of 7, gave moments to 7 of 18 that have no magnetic order, and made weak magnets' moments several times too large. Its competing phases and elements may have used any of our builds. Put on one zero, their energies agreed within 0.13 meV per atom in nine of ten, but about one magnetic run in fifty ended in another state."}, "notes": ["The moments are spins alone, and a site's is that within a sphere whose radius is about 0.4 of its atom's shortest bond.", "A label such as Ti1 counts that element's sites, in the structure's order.", "r²SCAN can give a metal moments that are too large, or that the real one lacks, and can choose the wrong order."], "caution": "Some of these results are doubtful; see the notes after them.", "structure": {"cell": {"a": 7.081, "c": 3.27}, "sites": [["Ti", "3f", 0.4045, 0, 0], ["Ti", "3g", 0.7469, 0, 0.5], ["Ni", "1a", 0, 0, 0], ["Ge", "2d", "1/3", "2/3", 0.5]], "relaxed_in": "r²SCAN", "starting_structure": "a guess, made by putting other elements into a known structure and scaling its cell"}, "values": {"magnetic_order": "antiferromagnetic", "kind_of_order_is_decided_in_this_method": true, "net_moment_μB_per_formula_unit": 0.0, "site_moments_μB": {"Ti1": [0.61, -0.61, 0.47, -0.47]}, "list_of_orders": [{"order": "the ground state's order (spins opposed in all of the Ti1–Ti1 pairs at 3.24 Å and 2/3 at 3.74 Å)", "energy_meV_per_magnetic_atom": -18.8}, {"order": "spins opposed in all of the Ti1–Ti1 pairs at 3.24 Å and none at 3.74 Å (0.3 μB on Ti)", "energy_meV_per_magnetic_atom": -4.5}, {"order": "no moments", "energy_meV_per_magnetic_atom": 0}]}, "ground_state": {"method": "r²SCAN", "program": "dft", "energy_above_hull_meV_per_atom": 0}, "notes_on_the_results": {"notes": ["By their coarse meshes of k-points, the list's energies can be several meV off.", "Spins are opposed in all of the Ti1–Ti1 pairs at 3.27 Å and in 2/3 at 3.73 Å.", "This is the lowest state found from 11 collinear starts. The list's distances and energies, per magnetic atom, are from rougher runs with fewer k-points, on the structure relaxed from parallel spins. With the two compared states relaxed and with the full k-points, this state lies 19.9 meV per magnetic atom below the state without moments. The atoms that count as magnetic here are half of the Ti."]}}